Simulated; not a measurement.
{"film": "amorphous In–Sn oxide (In:Sn = 9:1)", "defect": "one H in an oxygen vacancy", "series": "Single H atoms in oxygen vacancies in amorphous In–Sn oxide (In:Sn = 9:1), from site to site", "method": "Plane-wave PAW DFT in our DFT code, at the one k-point (¼, ¼, ¼) and at the film's own fixed lattice. r²SCAN found the structures, with the middle of a smooth cutoff at 330 eV in the searches and then at 540 eV. HSE06, DD-PBE0 and HISS are single points at those structures, at 510 eV. DD-PBE0 has 1/ε∞ = 0.242 of exact exchange, by the film's calculated ε∞, and HISS is a double range-separated hybrid. An even number of electrons was relaxed without spin, and then tested for a lower magnetic state in r²SCAN, but in the hybrids only at saddles with a narrow gap. \"HSE06, relaxed\" is no single point, but has each structure converged again in HSE06. At each charge DFT relaxed starting structures about the site, and for a full shell that stayed there a learned potential proposed more. The lowest form at the site was taken, which needn't be the lowest in the cell. Where hops were searched, it then settled, step by step, into any lower minimum that it reaches with its electrons kept, either over less than 0.2 eV or, if that minimum is no hop away, by a way no higher than its lowest hop. Values are for the settled form unless they say otherwise. Only forms with the H on metal were searched, and a hydroxyl beside trapped electrons may lie lower, as one did by 1.1 eV in r²SCAN in a cell of amorphous SnO₂. Further electrons count as the defect's if a metal within 4.2 Å of the H has a good share of them, so their trap may be a new bond beside it. Some starts at −1 moved metals, an O or the H by 1 to 3 Å to make room for one, and how fast such a form arises is unknown. The learned potential followed up only the first round of those starts, and only where that gave a new or lower form. A hop moves an O or H by over 1.5 Å to another site, or changes what an H is bonded to. It keeps any trapped electrons at every minimum and saddle on its way, and in r²SCAN has a barrier back of at least 0.15 eV. Its barrier is r²SCAN's highest saddle over the start, with no zero-point energy or correction for images. Where it has several, those within 0.1 eV of that one were tested too, and some lower ones, as where its prefactor is large. Its rate adds the waiting time over any of them that lengthens the wait by a quarter or more in some method. An untested one may still be the slowest. A rate is along that one way, and counts no time in any minimum but the start. A hop's end may fall further. A single hop may be undone, so these aren't the activation energies of diffusion. Climbing-image nudged elastic bands (NEBs) ran towards the likeliest neighbouring minima. A saddle was sought at each hump, and any that converged was relaxed down both sides, until saddles, or NEBs with no hump, joined the two ends, or a few rounds had run. The lowest hops found are given, with each sort of end in turn. Rates are from harmonic transition-state theory with quantum modes and no thermal expansion, times Skodje and Truhlar's tunnelling factor for a parabolic barrier. A prefactor is one saddle's rate divided by exp(−barrier/kT), so it includes the zero-point energy, which the barrier leaves out. Every method's rate has r²SCAN's prefactor, in which any other mode within 15 cm⁻¹ of zero counts as 15. The modes are the whole cell's, at the lower cutoff. Structures and charges are r²SCAN's. A metal counts as bonded to O and to H within 2.65 and 2.45 Å for In and 2.6 and 2.35 Å for Sn. A bond to O is broken or made if it passes that by 0.15 Å on both sides. Coordinates are in Å from the O, the vacant site, the H or the middle of two H.", "film's_making": "The film is modelled by 6 cubic and periodic cells of 153 atoms, with no surface and no hydrogen of their own. They're fully oxidised (In at +3, Sn at +4), so no cation dopes them, and they have no carriers. A learned potential cooled each from a melt, at 30 K/ps from 1,900 to 700 K, at no pressure. Its cations began mixed at random, and cells so small can't show whether they would separate. 6 more of this film's cells were dropped for beginning to crystallise. r²SCAN relaxed the cells to zero pressure, though a cube keeps a shear stress, mostly of 1 to 2 GPa, and aged them: it put a vacancy (neutral, and +2) or a proton at each O, or a hydride beside each metal atom, relaxed, undid that and relaxed again, and kept forms that were over 0.04 eV lower with no O–O or metal–metal bond. A wider search can still find lower ones. A sputtered or ALD film isn't made so, and its structure may differ.", "known_errors": "A random sample of defects was repeated, across some tens of amorphous oxides of In or Sn with various other cations. At the same structures, 55 r²SCAN barriers differed in VASP by 0.04 eV (root mean square; 5% of their mean). Against the RPA at the same structures, 227 barriers differed by 14% of their mean in r²SCAN, 8% in HSE06, 7% in DD-PBE0 and 18% in HISS (root mean squares). On average r²SCAN's were 7% lower, and HISS's 7% higher. The following tests are of the same methods in amorphous In–Ga–Zn oxides, and not in this film. At 34 sites r²SCAN's search was repeated with twice the effort and another seed. Of their 50 lowest barriers, 37 stayed within 0.05 eV. The rest moved by a median of 24%, and three several-fold, mostly as the defect began in another form. At the full cutoff and with opposite finite differences, 12 hops' r²SCAN prefactors moved by 0.08 of a decade (root mean square; 20%), but the harmonic approximation itself wasn't tested. Converged again in cells eight times as large, in r²SCAN at the lower cutoff, 61 barriers moved by 0.10 eV (root mean square; 12% of their mean), and most where the defect rearranges the film widely. Nine more had saddles whose filled level lay over r²SCAN's conduction edge or within 0.3 eV of it, and at least four of those ionised. Even with their electrons kept at the defect, the nine fell by 25% on average (17% in HSE06 at those structures), and two by over 75%.", "lab_check": "Nothing that this method gives for defects in this film has been checked against measurements. Against six measured amorphous oxides with Sn or Mg, HSE06's gaps were on average 31% too narrow, and HISS's and DD-PBE0's 12 and 15% off (root mean squares). What follows is of the same method in oxides of In, Ga and Zn alone. We found no measured barrier or rate that is known to be this defect's, so these values are unchecked. Models of films' anneals and transistors' drift that were built on like calculations have missed their tests against measurements.", "cell": {"atoms": "In54 Sn6 O93", "side_Å": 12.66, "film's_density_g/cm³": 6.94}, "site": "cell 1, site 131 (In4), an O that was chosen at random, apart from its cell's others", "charges": [{"charge": "+1", "start": {"vacant_O_site_in_the_perfect_film": {"its_metals_(and_how_many_O_each_has)": "In at 2.12 Å (5 O), In at 2.24 Å (6 O), In at 2.25 Å (5 O), In at 2.29 Å (6 O)", "Bader_charge_e": -1.29, "electron's_potential_energy_over_the_mean_at_O_eV": 0.11}, "hydrogen_is": "H on metal", "hydrogen": [{"nearest_O_Å": 2.655, "its_metals": "In at 1.82 Å (4 O), In at 2.08 Å (5 O)", "Bader_charge_e": -0.43}]}, "search": "36 relaxations at neighbouring places, 11 NEBs and 9 saddles", "ionising": "It can give electrons to the conduction band, as it becomes a hydroxyl. In r²SCAN the lowest such way found has its top 1.28 eV over the start. That is only an upper bound, and has no rate, since the band lies well over its true edge at this k-point. That way is lower than any hop that was found at this charge, so in r²SCAN it would probably ionise first.", "hops": [{"hop": "from H on metal to a hydroxyl", "saddles_on_the_way": 1, "H_moves_Å": [2.94], "film's_change": {"furthest_move": "O by 0.86 Å", "move_over_0.5_Å": "2 O", "bonds_made": "2 In–O"}, "saddle": {"its_unstable_mode_moves_most": "H", "hydrogen": [{"nearest_O_Å": 1.482, "its_metals": "In at 1.84 Å (4 O)", "Bader_charge_e": 0.0}], "atoms_within_3.5_Å_of_the_moving_H_xyz": "H 0.00 0.00 0.00; O -0.83 -0.55 1.10; In 0.88 0.93 1.32; O -2.31 1.45 -0.58; O 0.24 0.59 -2.87; In -2.84 -0.38 0.75; In -0.71 2.18 -1.89; O 2.24 -0.59 1.97; O -1.03 -2.31 -1.74; In 2.09 -0.23 -2.26; In -0.83 -2.01 2.59", "imaginary_wavenumber_cm⁻¹": 1384}, "end": {"hydrogen_is": "a hydroxyl", "hydrogen": [{"nearest_O_Å": 1.001, "next_O_Å": 1.88, "between_those_O_Å": 2.85, "nearest_O's_metals": "In at 2.14 Å (6 O), In at 2.17 Å (6 O), In at 2.42 Å (4 O)", "Bader_charge_e": 0.63}], "trapped_electrons": {"of_the_highest_filled_level": "In with 4 O has 24% (and gains 0.65 e)"}}, "end_over_the_start_eV": {"r²SCAN": -0.44, "HSE06": -0.32, "DD-PBE0": -0.29, "HISS": 0.18, "HSE06, relaxed": -0.33}, "barrier_eV": {"r²SCAN": 1.36, "HSE06": 1.47, "DD-PBE0": 1.47, "HISS": 1.8, "HSE06, relaxed": 1.5}, "barrier's_range_across_methods": {"eV": 0.44, "percent_of_their_mean": 29}, "zero-point_change_eV": -0.09, "rates": {"100 °C": {"prefactor_THz": 720.0, "log10_of_the_rate_per_second": {"r²SCAN": -3.6, "HSE06": -4.9, "DD-PBE0": -5.0, "HISS": -9.4, "HSE06, relaxed": -5.3}, "range_in_decades": 5.9, "H's_rate_over_D's": 4.8}, "250 °C": {"prefactor_THz": 170.0, "log10_of_the_rate_per_second": {"r²SCAN": 1.1, "HSE06": 0.1, "DD-PBE0": 0.1, "HISS": -3.1, "HSE06, relaxed": -0.2}, "range_in_decades": 4.2, "H's_rate_over_D's": 2.2}, "400 °C": {"prefactor_THz": 110.0, "log10_of_the_rate_per_second": {"r²SCAN": 3.8, "HSE06": 3.1, "DD-PBE0": 3.0, "HISS": 0.6, "HSE06, relaxed": 2.8}, "range_in_decades": 3.3, "H's_rate_over_D's": 1.8}}, "notes": ["At the end, in r²SCAN and HSE06, the highest filled level lies over the conduction edge or within 0.3 eV of it, so in a larger cell the band may take its electrons."]}, {"hop": "H moves among the metals", "saddles_on_the_way": 1, "H_moves_Å": [3.75], "film's_change": {"furthest_move": "In by 0.89 Å", "move_over_0.5_Å": "1 In", "bonds_broken": "2 In–O"}, "saddle": {"its_unstable_mode_moves_most": "H", "hydrogen": [{"nearest_O_Å": 2.23, "its_metals": "In at 1.87 Å (5 O)", "Bader_charge_e": -0.35}], "atoms_within_3.5_Å_of_the_moving_H_xyz": "H 0.00 0.00 0.00; In 0.48 1.80 -0.05; O 1.84 0.28 -1.23; O -1.24 1.37 1.42; In 0.72 -1.76 -1.65; O 0.25 -2.55 0.28; O -1.34 2.05 -1.26; In -2.69 0.66 -0.22; O -2.56 -1.07 0.98; In -1.51 -0.44 2.63; O 0.49 -0.64 3.12; In -1.81 -2.78 0.10; O 0.28 -0.52 -3.33; O -2.54 -0.33 -2.26", "imaginary_wavenumber_cm⁻¹": 312}, "end": {"hydrogen_is": "H on metal", "hydrogen": [{"nearest_O_Å": 2.486, "its_metals": "In at 1.89 Å (5 O), In at 2.05 Å (6 O)", "Bader_charge_e": -0.47}]}, "end_over_the_start_eV": {"r²SCAN": 1.51, "HSE06": 1.47, "DD-PBE0": 1.48, "HISS": 1.53}, "barrier_eV": {"r²SCAN": 2.21, "HSE06": 2.21, "DD-PBE0": 2.21, "HISS": 2.38, "HSE06, relaxed": 2.16}, "barrier's_range_across_methods": {"eV": 0.21, "percent_of_their_mean": 9}, "zero-point_change_eV": -0.04, "rates": {"100 °C": {"prefactor_THz": 78.0, "log10_of_the_rate_per_second": {"r²SCAN": -15.9, "HSE06": -16.0, "DD-PBE0": -16.0, "HISS": -18.2, "HSE06, relaxed": -15.3}, "range_in_decades": 2.8, "H's_rate_over_D's": 1.5}, "250 °C": {"prefactor_THz": 68.0, "log10_of_the_rate_per_second": {"r²SCAN": -7.4, "HSE06": -7.5, "DD-PBE0": -7.5, "HISS": -9.0, "HSE06, relaxed": -7.0}, "range_in_decades": 2.0, "H's_rate_over_D's": 1.4}, "400 °C": {"prefactor_THz": 64.0, "log10_of_the_rate_per_second": {"r²SCAN": -2.7, "HSE06": -2.8, "DD-PBE0": -2.8, "HISS": -4.0, "HSE06, relaxed": -2.4}, "range_in_decades": 1.6, "H's_rate_over_D's": 1.3}}, "notes": ["At the end, relaxing in HSE06 led to another structure, with a move of 1.0 Å, so that has no value."]}]}], "note_on_the_runs": "A run of rough relaxations has up to four, with the time of all and the steps of the longest.", "run_times": ["rough r²SCAN relaxations of a search, in our DFT code, 9 runs (153 atoms): 400 to 1,812 s each on 4 vCPUs (AMD EPYC, Intel Xeon).", "rough r²SCAN bands, with their saddles and descents, in our DFT code, 11 runs (153 atoms): 150 to 2,647 s each on 4 vCPUs (AMD EPYC, Intel Xeon).", "r²SCAN saddle search and single point, in our DFT code, 3 runs (153 atoms): 192 to 846 s each on 8 vCPUs (AMD EPYC, Intel Xeon).", "single points in HSE06, DD-PBE0, HISS, with the search for lower states, in our DFT code, 4 runs (153 atoms): 36 to 95 s each on one H100.", "HSE06 saddle search and single point, in our DFT code, 2 runs (153 atoms): 28 to 35 s each on one H100.", "r²SCAN relaxation and single point, in our DFT code, 2 runs (153 atoms): 299 to 481 s each on 8 vCPUs (Intel Xeon).", "HSE06 relaxation and single point, in our DFT code, 2 runs (153 atoms): 23 to 25 s each on one H100.", "the whole cell's rough r²SCAN force constants, by finite differences, in our DFT code, 3 runs (153 atoms): 172 to 178 s each on one H100."]}